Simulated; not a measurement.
{"material": "Pm-3m HoRh(110) on Fm-3m PbSe(100)", "family": "metals on semiconductors and insulators", "design": {"substrate": "PbSe", "film": "HoRh", "fit": 1}, "method": "One abrupt interface between two stoichiometric slabs in vacuum, at 0 K, with the film strained to the substrate. Indices are on the axes of each space group's standard setting. Each crystal was relaxed beforehand in r²SCAN+rVV10 in VASP. The learned potential PET-MAD ranked its faces and endings, and with D3 chose the arrangement, and but for magnetic metals and some other magnets set the film's thinning and inner displacements and each slab's far face, which DFT holds as they are. r²SCAN+rVV10 in our DFT code (PAW, 480 eV, dipole correction) relaxed up to 6 Å on each side of the interface, and the same atoms of each slab alone, for up to three pairs of endings. The values are those of the pair with the highest work of separation less the cost of its two cuts, which is the potential's. Band edges are those of the unstrained bulk crystals in HSE06, plus any spin–orbit shift, lined up by the atoms' potentials in each slab's middle, and followed to the interface along any field there. The spin–orbit shifts of PbSe are HSE06's own, on that build. They're how far the whole zone's edges move, against the mean potential, when the coupling is turned on.", "check_against_measurements": {"summary": "The barriers were compared with published measurements on 249 pairs, whatever face was measured and with a pair's two barriers related by its measured gap, and were 0.45 eV off for electrons and 0.53 for holes (root mean square), with the largest misses on wide gaps. Their differences between two substrates under one metal beat predicting none, though for electrons only narrowly without the gaps of over 5 eV, but those between two metals on one substrate didn't: they were 0.44 eV off against 0.38, though 70% of those measured at 0.2 eV or more had the right sign. The works were compared with those of 62 pairs, mostly from liquid drops on ceramics or glass and then raised by 28% (the median by which the solid metals' calculated surface energies exceed their liquids' measured surface tensions), and were 0.76 J/m² too high on average, most of all on nitrides, SiC and diamond, and their differences were worse than predicting none (1.04 against 0.54 J/m²). The dipole is unchecked. Where two metals' barriers were calculated to differ by 0.65 eV or more, the measured difference was typically a third of that, so a ranking of metals is the calculation's, and may not hold in real contacts. The 25 electron barriers that were calculated at 0.6 eV or less, with 1.5 eV or more for holes, were 0.5 eV too low on average. About a fifth of the library was added after this comparison: most of its magnets, ordered alloys and semimetals, every crystal of over 24 atoms, and those with Pr, Nd or a noble gas. Eleven electron barriers with those metals, seven of them Cr's, were then 0.77 eV off, or 0.43 without Cr on BN, which was 2.2 eV too low. Three more were stopped unfinished.", "properties": {"electron barrier": {"bar": "missed, with an error in a change of substrate of 0.63 eV, against a bar of 0.40 and 1.31 for predicting no change", "least_change_taken_as_resolved": "0.65 eV"}, "hole barrier": {"bar": "missed, with an error in a change of substrate of 0.80 eV, against a bar of 0.40 and 1.71 for predicting no change", "least_change_taken_as_resolved": "0.8 eV"}}, "failed": {"a barrier's change between two metals on one substrate": "an error of 0.44 eV, against a bar of 0.40 and 0.38 for predicting no change", "work of separation": "an error in a change of 1.04 J/m², against a bar of 0.45 and 0.54 for predicting no change"}}, "known_limit": "Against measurements of liquid metals on crystals with a gap, this method's works of separation did worse than predicting no change. They are those of ideal, clean faces, and can be many times the measured ones, above all on diamond, SiC and nitrides. Where our DFT code holds a lanthanide's 4f shell in the core, it uses pslibrary's PAW files with an added f projector. That projector was set by agreement with VASP, so a repeat in VASP isn't wholly independent. Our DFT code often warns that a k-mesh, which is shifted off Γ, lacks the crystal's symmetry. For 107 bulk crystals with that warning, the HSE06 gaps were within 0.1 eV of VASP's. Its effect on the slabs is untested.", "warnings": ["The 4f electrons of Ho are held in the core, as for a trivalent atom, by pslibrary's PAW files with an added f projector that was set by agreement with VASP.", "Nothing tests how far the two crystals would react in time, or whether this interface could be grown. Other faces, endings or oxygen contents can give very different values."], "caution": "Some of these results are doubtful; see the notes after them.", "substrate": {"formula": "PbSe", "space_group": "Fm-3m", "lattice_lengths_A": [6.145, 6.145, 6.145], "face": "(100)", "cells_in_the_ending": 1, "outer_planes_before_relaxing": "PbSe, PbSe at 3.1 Å", "on_the_relaxed_bare_face": "each element's outermost atom lies at a depth of 0.0 Å for Se and 0.1 Å for Pb", "hse06_gap_eV": 0.15, "r2scan_rvv10_gap_without_spin_orbit_coupling_eV": 0.57, "spin_orbit_coupling_included": true, "bare_ionisation_energy_eV": 4.52, "bare_electron_affinity_eV": 4.37}, "film": {"formula": "HoRh", "space_group": "Pm-3m", "lattice_lengths_A": [3.374, 3.374, 3.374], "face": "(110)", "cells_in_the_ending": 1, "outer_planes_before_relaxing": "HoRh, HoRh at 2.4 Å", "on_the_relaxed_bare_face": "each element's outermost atom lies at a depth of 0.0 Å for Ho and 0.2 Å for Rh", "note": "The lattice lengths are the unstrained crystal's, and the bare levels the strained film's.", "bare_work_function_eV": 3.82}, "fit": "6 cells of HoRh(110) on 5 of PbSe(100), with [001] along [01-3], in 94.4 Å² and 140 atoms; the film is strained by +1.8% and −4.0% in the plane and +1.2% along its normal", "values": {"electron_barrier_eV": null, "hole_barrier_eV": null, "work_of_separation_J_per_m2": 1.6, "shortest_distance_across_A": 2.56, "interface_dipole_eV": null}, "standard_errors": {"electron_barrier_eV": null, "hole_barrier_eV": null, "interface_dipole_eV": null}, "definitions": {"electron_barrier_eV": "The substrate's conduction edge less the Fermi level.", "hole_barrier_eV": "The Fermi level less the substrate's valence edge.", "work_of_separation_J_per_m2": "The energy to part the interface into two relaxed slabs, with the film still strained.", "shortest_distance_across_A": "The shortest distance between an atom of the substrate and one of the film.", "interface_dipole_eV": "How far joining raises the film's levels against the substrate's, from where a common vacuum level puts them.", "standard_errors": "Rough allowances for tied endings, a field in a slab, charge in r²SCAN's bands or a semimetal's gap on the k-mesh. They aren't statistical, and leave out the method's own error."}, "search": ["the learned potential PET-MAD, with D3's dispersion, relaxed 32 placings, and has a work of separation of 1.63 J/m² for this one", "PbSe ends, before relaxing and in one cell of its face, in PbSe, PbSe at 3.1 Å", "HoRh ends, before relaxing and in one cell of its face, in HoRh, HoRh at 2.4 Å", "the potential has no spin, and was given Y in place of Ho"], "other_endings": [], "bonding": "shortest distance across 2.56 Å (Rh–Se, the film's atom first); contacts within 1.17 times their covalent radii and 0.7 Å of both atoms' shortest: Rh–Se 4.2 per nm² at 2.56–2.61 Å, Rh–Pb 5.3 per nm² at 2.71–3.06 Å, Ho–Se 8.5 per nm² at 2.83–3.00 Å, Ho–Pb 4.2 per nm² at 3.22–3.30 Å", "structure": {"cell_A": [[4.345, 8.69, 0.0], [-8.69, 4.345, 0.0], [0.0, 0.0, 48.0]], "symbols": "Pb Se Pb Se Pb Se Pb Se Pb Se Pb Se Pb Se Pb Se Pb Se Pb Se Pb Se Pb Se Pb Se Pb Se Pb Se Pb Se Pb Se Pb Se Pb Se Pb Se Pb Se Pb Se Pb Se Pb Se Pb Se Pb Se Pb Se Pb Se Pb Se Pb Se Pb Se Pb Se Pb Se Pb Se Pb Se Pb Se Pb Se Pb Se Pb Se Pb Se Ho Rh Ho Rh Ho Rh Ho Rh Ho Rh Ho Rh Ho Rh Ho Rh Ho Rh Ho Rh Ho Rh Ho Rh Ho Rh Ho Rh Ho Rh Ho Rh Ho Rh Ho Rh Ho Rh Ho Rh Ho Rh Ho Rh Ho Rh Ho Rh Ho Rh Ho Rh Ho Rh Ho Rh Ho Rh Ho Rh", "substrate_atoms": 80, "positions_from_the_learned_potential_A": [[-2.18, 6.52, 6.96], [-4.35, 4.34, 6.94], [-4.35, 4.34, 9.84], [-2.18, 6.51, 9.85], [-2.17, 6.52, 13.05], [-4.35, 4.35, 13.05], [-4.35, 4.35, 16.12], [-2.17, 6.52, 16.12], [-2.17, 6.52, 19.19], [-4.35, 4.35, 19.19], [-4.35, 4.35, 22.27], [-2.17, 6.52, 22.27], [-2.21, 6.58, 25.23], [-4.35, 4.36, 25.23], [-4.47, 4.49, 28.8], [-2.66, 6.99, 29.34], [-2.18, 10.86, 6.96], [-4.35, 8.68, 6.94], [-4.35, 8.69, 9.84], [-2.18, 10.86, 9.85], [-2.17, 10.86, 13.05], [-4.35, 8.69, 13.05], [-4.35, 8.69, 16.12], [-2.17, 10.86, 16.12], [-2.17, 10.86, 19.19], [-4.35, 8.69, 19.19], [-4.35, 8.69, 22.27], [-2.17, 10.86, 22.27], [-2.21, 10.94, 25.25], [-4.29, 8.64, 25.26], [-5.16, 9.7, 28.2], [-2.86, 11.49, 28.28], [-6.52, 6.52, 6.96], [-4.35, 13.03, 6.94], [4.34, 8.69, 9.84], [-6.52, 6.51, 9.85], [-6.52, 6.52, 13.05], [0.0, 0.0, 13.05], [0.0, 0.0, 16.12], [-6.52, 6.52, 16.12], [-6.52, 6.52, 19.19], [0.0, 0.0, 19.19], [0.0, 0.0, 22.27], [-6.52, 6.52, 22.27], [-6.52, 6.49, 25.27], [-0.01, 0.02, 25.19], [-0.54, 0.48, 28.83], [-6.77, 6.98, 28.96], [2.17, 6.52, 6.96], [-0.0, 4.34, 6.94], [-0.0, 4.34, 9.84], [2.17, 6.51, 9.85], [2.17, 6.52, 13.05], [0.0, 4.35, 13.05], [0.0, 4.35, 16.12], [2.17, 6.52, 16.12], [2.17, 6.52, 19.19], [0.0, 4.35, 19.19], [0.0, 4.35, 22.27], [2.17, 6.52, 22.27], [2.16, 6.6, 25.32], [0.05, 4.33, 25.3], [-0.24, 4.42, 28.31], [1.36, 7.09, 29.15], [-2.18, 2.17, 6.96], [-0.0, 8.68, 6.94], [-0.0, 8.69, 9.84], [-2.18, 2.17, 9.85], [-2.17, 2.17, 13.05], [0.0, 8.69, 13.05], [0.0, 8.69, 16.12], [-2.17, 2.17, 16.12], [-2.17, 2.17, 19.19], [0.0, 8.69, 19.19], [0.0, 8.69, 22.27], [-2.17, 2.17, 22.27], [-2.25, 2.17, 25.23], [0.0, 8.68, 25.28], [-0.9, 9.54, 28.84], [-2.48, 2.56, 28.3], [-6.33, 5.22, 41.06], [-4.88, 2.68, 40.82], [-4.15, 4.13, 38.56], [-7.05, 3.77, 38.65], [-6.33, 5.22, 36.13], [-4.88, 2.68, 36.13], [-4.15, 4.12, 33.72], [-7.07, 3.77, 33.68], [-6.44, 5.21, 31.29], [-4.88, 2.69, 31.36], [-1.98, 3.05, 41.06], [-0.53, 0.51, 40.82], [0.19, 1.96, 38.56], [-2.71, 1.59, 38.65], [-1.98, 3.04, 36.13], [-0.53, 0.51, 36.13], [0.18, 2.01, 33.73], [-2.68, 1.6, 33.71], [-2.03, 3.07, 31.13], [-0.52, 0.5, 31.53], [-3.43, 11.01, 41.06], [-1.98, 8.48, 40.82], [-1.26, 9.92, 38.56], [-4.15, 9.56, 38.65], [-3.43, 11.01, 36.13], [-1.98, 8.48, 36.13], [-1.27, 9.94, 33.72], [-4.16, 9.53, 33.58], [-3.38, 10.96, 31.09], [-1.94, 8.53, 31.36], [0.91, 8.84, 41.06], [2.36, 6.3, 40.82], [3.09, 7.75, 38.56], [0.19, 7.39, 38.65], [0.92, 8.84, 36.13], [2.36, 6.3, 36.13], [3.13, 7.7, 33.74], [0.19, 7.39, 33.64], [1.02, 8.86, 31.36], [2.52, 6.25, 31.29], [-4.88, 8.12, 41.06], [-3.43, 5.58, 40.82], [-2.71, 7.03, 38.56], [-5.6, 6.66, 38.65], [-4.88, 8.11, 36.13], [-3.43, 5.58, 36.13], [-2.72, 7.03, 33.69], [-5.6, 6.66, 33.6], [-4.9, 8.05, 31.04], [-3.49, 5.51, 31.34], [-0.54, 5.94, 41.06], [0.92, 3.41, 40.82], [1.64, 4.85, 38.56], [-1.26, 4.49, 38.65], [-0.53, 5.94, 36.13], [0.92, 3.41, 36.13], [1.65, 4.85, 33.62], [-1.26, 4.51, 33.6], [-0.52, 6.01, 31.15], [0.78, 3.45, 31.25]], "relaxed_positions_A": [[-2.18, 6.52, 6.96], [-4.35, 4.34, 6.94], [-4.35, 4.34, 9.84], [-2.18, 6.51, 9.85], [-2.17, 6.52, 13.05], [-4.35, 4.35, 13.05], [-4.35, 4.35, 16.12], [-2.17, 6.52, 16.12], [-2.17, 6.52, 19.19], [-4.35, 4.35, 19.19], [-4.35, 4.35, 22.27], [-2.17, 6.52, 22.27], [-2.24, 6.59, 25.23], [-4.35, 4.34, 25.23], [-4.53, 4.47, 28.88], [-2.68, 7.02, 29.39], [-2.18, 10.86, 6.96], [-4.35, 8.68, 6.94], [-4.35, 8.69, 9.84], [-2.18, 10.86, 9.85], [-2.17, 10.86, 13.05], [-4.35, 8.69, 13.05], [-4.35, 8.69, 16.12], [-2.17, 10.86, 16.12], [-2.17, 10.86, 19.19], [-4.35, 8.69, 19.19], [-4.35, 8.69, 22.27], [-2.17, 10.86, 22.27], [-2.23, 10.93, 25.26], [-4.33, 8.63, 25.25], [-5.23, 9.65, 28.27], [-2.94, 11.41, 28.27], [-6.52, 6.52, 6.96], [-4.35, 13.03, 6.94], [4.34, 8.69, 9.84], [-6.52, 6.51, 9.85], [-6.52, 6.52, 13.05], [0.0, 0.0, 13.05], [0.0, 0.0, 16.12], [-6.52, 6.52, 16.12], [-6.52, 6.52, 19.19], [0.0, 0.0, 19.19], [0.0, 0.0, 22.27], [-6.52, 6.52, 22.27], [-6.51, 6.47, 25.24], [-0.01, 0.01, 25.19], [-0.53, 0.52, 28.83], [-6.86, 7.01, 29.11], [2.17, 6.52, 6.96], [-0.0, 4.34, 6.94], [-0.0, 4.34, 9.84], [2.17, 6.51, 9.85], [2.17, 6.52, 13.05], [0.0, 4.35, 13.05], [0.0, 4.35, 16.12], [2.17, 6.52, 16.12], [2.17, 6.52, 19.19], [0.0, 4.35, 19.19], [0.0, 4.35, 22.27], [2.17, 6.52, 22.27], [2.14, 6.63, 25.25], [0.04, 4.32, 25.26], [-0.22, 4.52, 28.23], [1.42, 7.13, 29.2], [-2.18, 2.17, 6.96], [-0.0, 8.68, 6.94], [-0.0, 8.69, 9.84], [-2.18, 2.17, 9.85], [-2.17, 2.17, 13.05], [0.0, 8.69, 13.05], [0.0, 8.69, 16.12], [-2.17, 2.17, 16.12], [-2.17, 2.17, 19.19], [0.0, 8.69, 19.19], [0.0, 8.69, 22.27], [-2.17, 2.17, 22.27], [-2.25, 2.16, 25.25], [0.0, 8.67, 25.31], [-0.86, 9.61, 28.91], [-2.44, 2.68, 28.29], [-6.32, 5.22, 40.98], [-4.86, 2.68, 40.75], [-4.14, 4.13, 38.48], [-7.04, 3.77, 38.57], [-6.31, 5.22, 36.05], [-4.86, 2.68, 36.05], [-4.14, 4.11, 33.69], [-7.05, 3.76, 33.67], [-6.45, 5.22, 31.35], [-4.88, 2.7, 31.35], [-1.97, 3.05, 40.98], [-0.52, 0.51, 40.75], [0.2, 1.96, 38.48], [-2.69, 1.59, 38.57], [-1.97, 3.04, 36.05], [-0.52, 0.51, 36.05], [0.17, 2.01, 33.71], [-2.68, 1.61, 33.69], [-2.01, 3.06, 31.13], [-0.53, 0.51, 31.54], [-3.42, 11.01, 40.98], [-1.97, 8.48, 40.75], [-1.24, 9.92, 38.48], [-4.14, 9.56, 38.57], [-3.42, 11.01, 36.05], [-1.97, 8.48, 36.05], [-1.26, 9.95, 33.7], [-4.14, 9.53, 33.57], [-3.38, 10.99, 31.11], [-1.96, 8.53, 31.34], [0.93, 8.84, 40.98], [2.38, 6.3, 40.75], [3.1, 7.75, 38.48], [0.21, 7.39, 38.57], [0.93, 8.84, 36.05], [2.38, 6.3, 36.05], [3.14, 7.7, 33.7], [0.2, 7.39, 33.62], [1.03, 8.87, 31.4], [2.58, 6.22, 31.29], [-4.87, 8.12, 40.98], [-3.42, 5.58, 40.75], [-2.69, 7.03, 38.48], [-5.59, 6.66, 38.57], [-4.86, 8.11, 36.05], [-3.42, 5.58, 36.05], [-2.7, 7.03, 33.67], [-5.59, 6.65, 33.6], [-4.87, 8.04, 31.12], [-3.45, 5.53, 31.34], [-0.52, 5.94, 40.98], [0.93, 3.41, 40.75], [1.65, 4.85, 38.48], [-1.24, 4.49, 38.57], [-0.52, 5.94, 36.05], [0.93, 3.41, 36.05], [1.66, 4.85, 33.6], [-1.25, 4.52, 33.58], [-0.51, 6.02, 31.16], [0.7, 3.52, 31.3]], "largest_force_eV_per_A": 0.051}, "notes_on_the_results": {"warnings": ["Spin–orbit coupling may close or invert PbSe's gap, so its edges may be out by a few tenths of an eV.", "The joined cell has rearranged, moving an atom of Pb in PbSe by 1.4 Å, and another search could end elsewhere.", "The comparison with measurements had no search of the whole zone, and took every spin–orbit shift from r²SCAN, so it doesn't test how the edges of PbSe are found here."], "why_null": "Values of electron_barrier_eV, hole_barrier_eV and interface_dipole_eV that aren't known to be sound are left out."}, "run_times": ["structure search with the learned potential PET-MAD and D3 (140 atoms): 224 s on 16 vCPUs (AMD EPYC).", "r²SCAN+rVV10 potentials and edges of a bulk crystal in our DFT code (2 atoms): 4 s on 16 vCPUs (AMD EPYC).", "HSE06 band edges of a bulk crystal in our DFT code (2 atoms): 6 s on 16 vCPUs (AMD EPYC).", "r²SCAN+rVV10 relaxation of a slab in our DFT code, 3 runs (60 to 140 atoms): 30 to 526 s each on 16 vCPUs (AMD EPYC).", "r²SCAN+rVV10 single point of a slab in our DFT code (140 atoms): 288 s on 60 vCPUs (AMD EPYC).", "r²SCAN+rVV10 single point of a slab in our DFT code, 2 runs (60 to 80 atoms): 36 to 70 s each on 16 vCPUs (AMD EPYC).", "HSE06 band edges of PbSe, at listed points and over the zone, in our DFT code (2 atoms): 9 s on 16 vCPUs (Intel Xeon).", "HSE06 band edges of PbSe over the zone, without and with spin–orbit coupling, each started from r²SCAN, in our DFT code (2 atoms): 41 s on 16 vCPUs (Intel Xeon)."]}